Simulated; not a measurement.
{"subject": "Diffusion of O along the Σ5 (001) twist boundary of Mo (bcc)", "series": ["Solutes and the host's own atoms diffusing along the Σ5 (001) twist boundary of Mo (bcc), in which the moving element changes", "Diffusion of O along grain boundaries of Mo (bcc), in which the boundary changes", "Diffusion of O along the Σ5 (001) twist boundary of metals, in which the host changes"], "method": "Plane-wave PAW r²SCAN, at a cutoff of 540 eV, with no spin–orbit coupling, zero-point energy, tunnelling or entropy. The periodic cell has 164 sites and one defect, 10.0 Å from its images. Its size is fixed, as are the atoms at its second boundary, 13.1 Å away. The perfect crystal's cell has 128 sites, and meshes that are about as dense. A learned potential proposed the defect's forms and the hops between them, some of several atoms at once, within about 4.5 Å of the boundary. An optimiser of ours then relaxed on r²SCAN's forces the forms that might be lowest, and the forms and saddles of the lowest routes, aiming at 0.03 eV/Å, on 4 k-points and with a Gaussian smearing of 0.25 eV. Those runs had no spin. Hops in which atoms pass from site to site in a ring round the cell were left out. Each relaxed hop was traced from end to end, in steps that move no atom by more than about 1 Å, so a short one may have no points but its ends and its top. No frequencies were calculated. Each energy is a single point on 22 k-points, with a search for lower electronic states, extrapolated from a smearing of 0.15 eV. There the program solves a few k-points and interpolates to the rest, and the search's trials take a coarser mesh. The other methods are such single points on r²SCAN's deciding structures, on 22 k-points, scaled to their own volume of Mo: PBEsol (510 eV, lengths × 0.9932) and RPBE (510 eV, lengths × 1.008). Lengths, charges and moments are r²SCAN's. A route is a chain of hops that carries O on without end, at least partly along the named direction, and its migration barrier is its highest point over that defect's lowest form. Each activation energy counts from the lowest state in its own cell, so where the boundary binds the mover it can have a higher one than the crystal and still carry more. An activation energy adds the cost of forming that defect from the lowest state of O in the same cell, with the host's atoms taken from or given to the perfect crystal. O was made to travel only as an interstitial.", "known_errors": "In random cases without a gap, a second search, twice as hard and on another potential, changed the easiest direction's value by 0.03 eV on average (2% of the mean value), and by over 0.1 eV in 4 of 32, and the other direction's by 0.02 eV on average (1% of the mean value), and by over 0.1 eV in 3 of 32. In tests, mostly of metals' grain boundaries, a new search in a cell of about twice the area changed the easiest direction's value by 0.15 eV on average (8% of the mean value), and by over 0.1 eV in 7 of 12, and the other direction's by 0.13 eV on average (6% of the mean value), and by over 0.1 eV in 3 of 11. One ordered boundary or interface at 0 K isn't a real one, which is more disordered and has many routes.", "lab_check": "This sort missed its lab check, of activation energies in metals. Differences between guests in one metal were off by 0.41 eV, or 148% of their measured size. Differences between metals' self-diffusion were off by 0.50 eV, or 54% of their measured size. Most guests' measurements are of the triple product, which includes segregation, and were compared with the route's top over the guest in the perfect crystal. The median of three of our higher-energy boundaries stood for a polycrystal. Each was taken in its easiest direction, though a real polycrystal needs the harder ones too.", "clean_boundary": {"method": "r²SCAN", "crystal": "bcc", "sigma": 5, "disorientation_deg": 36.87, "energy_J_m2": 2.285, "excess_volume_A": 0.18, "work_of_separation_J_m2": 4.71, "roomiest_hole_radius_A": 2.09, "roomiest_hole_radius_in_the_bulk_A": 1.76, "repeat_in_coincidence_cells": 1, "found_by": "A search of 1,030 trials on interatomic potentials, ranked by the learned PET-MAD, varied the grains' slide, the boundary's number of atoms and its repeat, at the crystal's composition. r²SCAN relaxed the lowest candidates, and this is the lowest of those that ended soundly, or the simplest that ties with it. Another form lies within 3% of its energy."}, "doubts": ["Some of these results are doubtful; see the notes after them."], "in_the_perfect_crystal": [{"defect": "O on a site", "searched": {"PET-MAD": {"starts": 5, "forms": 1}, "r²SCAN": {"forms": 1}}, "forms": [{"form": "A", "O": {"neighbours_A": {"Mo": [2.03, 2.18, 2.19, 2.19, 2.19]}, "next_atom_beyond_those_A": 3.43, "Voronoi_volume_A3": 13.4, "from_the_nearest_Mo_site_A": 1.3, "Bader_charge_e": -1.2}, "over_the_lowest_form_eV": {"r²SCAN": 0.0}}], "lowest_form_over_the_lowest_state_of_O_here_eV": {"r²SCAN": 0.33, "PBEsol": 0.28, "RPBE": 0.25}}, {"defect": "O as an interstitial", "searched": {"PET-MAD": {"starts": 22, "forms": 2, "paths": 24}, "r²SCAN": {"forms": 1, "paths": 1, "further_tops_looked_at": 3}}, "forms": [{"form": "A", "O": {"neighbours_A": {"Mo": [1.93, 1.93, 2.19, 2.22, 2.27, 2.31]}, "next_atom_beyond_those_A": 3.49, "Voronoi_volume_A3": 9.8, "Bader_charge_e": -1.29}, "over_the_lowest_form_eV": {"r²SCAN": 0.02}}], "lowest_form_over_the_lowest_state_of_O_here_eV": {"r²SCAN": 0.0, "PBEsol": 0.0, "RPBE": 0.0}, "main_hops": [{"hop": 1, "between_forms": ["A", "A"], "atoms_that_move_A": [["O", 1.63]], "O_at_the_top": {"neighbours_A": {"Mo": [1.95, 1.96, 1.97, 1.97]}, "next_atom_beyond_those_A": 2.86, "Voronoi_volume_A3": 10.2, "Bader_charge_e": -1.24}, "top_over_its_two_ends_eV": {"r²SCAN": [-0.02, -0.02]}, "top_over_the_lowest_form_eV": {"r²SCAN": 0.0}}], "lowest_route_in_any_direction": {"hops_in_a_repeat": 2, "repeat_A": 3.15, "highest_hop": 1, "migration_barrier_eV": {"r²SCAN": 0.02, "PBEsol": 0.07, "RPBE": 0.1}}}], "at_the_boundary": [{"defect": "O on a site", "searched": {"PET-OMAD": {"starts": 30, "forms": 16}, "r²SCAN": {"forms": 3}}, "forms": [{"form": "A", "O": {"height_A": 0.26, "neighbours_A": {"Mo": [2.11, 2.13, 2.16, 2.18, 2.22]}, "next_atom_beyond_those_A": 3.39, "Voronoi_volume_A3": 13.0, "from_the_nearest_Mo_site_A": 1.33, "Bader_charge_e": -1.23}, "over_the_lowest_form_eV": {"r²SCAN": 0.0}}, {"form": "B", "O": {"height_A": 0.29, "neighbours_A": {"Mo": [2.09, 2.1, 2.16, 2.16, 2.28]}, "next_atom_beyond_those_A": 3.27, "Voronoi_volume_A3": 13.1, "from_the_nearest_Mo_site_A": 1.24, "Bader_charge_e": -1.22}, "over_the_lowest_form_eV": {"r²SCAN": 0.04}}, {"form": "C", "O": {"height_A": 0.28, "neighbours_A": {"Mo": [2.09, 2.1, 2.16, 2.17, 2.28]}, "next_atom_beyond_those_A": 3.26, "Voronoi_volume_A3": 13.1, "from_the_nearest_Mo_site_A": 1.24, "Bader_charge_e": -1.22}, "over_the_lowest_form_eV": {"r²SCAN": 0.04}}], "lowest_form_over_the_lowest_state_of_O_here_eV": {"r²SCAN": 1.08, "PBEsol": 1.15, "RPBE": 1.0}}, {"defect": "O as an interstitial", "searched": {"PET-OMAD": {"starts": 159, "forms": 53, "paths": 316}, "r²SCAN": {"forms": 7, "paths": 7, "further_tops_looked_at": 13}}, "forms": [{"form": "A", "O": {"height_A": 0.29, "neighbours_A": {"Mo": [2.17, 2.17, 2.23, 2.23, 2.24, 2.39, 2.42]}, "next_atom_beyond_those_A": 3.55, "Voronoi_volume_A3": 10.7, "Bader_charge_e": -1.26}, "over_the_lowest_form_eV": {"r²SCAN": 0.0}}, {"form": "B", "O": {"height_A": 1.53, "neighbours_A": {"Mo": [2.07, 2.09, 2.11, 2.15, 2.18, 2.43]}, "next_atom_beyond_those_A": 3.08, "Voronoi_volume_A3": 10.6, "Bader_charge_e": -1.26}, "over_the_lowest_form_eV": {"r²SCAN": 0.42}}, {"form": "C", "O": {"height_A": 1.53, "neighbours_A": {"Mo": [2.08, 2.09, 2.11, 2.13, 2.18, 2.46]}, "next_atom_beyond_those_A": 3.06, "Voronoi_volume_A3": 10.6, "Bader_charge_e": -1.26}, "over_the_lowest_form_eV": {"r²SCAN": 0.44}}, {"form": "D", "O": {"height_A": 0.02, "neighbours_A": {"Mo": [2.04, 2.06, 2.08, 2.19, 2.2]}, "next_atom_beyond_those_A": 2.93, "Voronoi_volume_A3": 11.1, "Bader_charge_e": -1.26}, "over_the_lowest_form_eV": {"r²SCAN": 0.66}}, {"form": "E", "O": {"height_A": 0.02, "neighbours_A": {"Mo": [2.04, 2.06, 2.08, 2.19, 2.19]}, "next_atom_beyond_those_A": 2.93, "Voronoi_volume_A3": 11.1, "Bader_charge_e": -1.26}, "over_the_lowest_form_eV": {"r²SCAN": 0.67}}], "lowest_form_over_the_lowest_state_of_O_here_eV": {"r²SCAN": 0.0, "PBEsol": 0.0, "RPBE": 0.0}, "main_hops": [{"hop": 1, "between_forms": ["A", "C"], "atoms_that_move_A": [["O", 1.88]], "O_at_the_top": {"height_A": 0.75, "neighbours_A": {"Mo": [2.0, 2.01, 2.1, 2.16]}, "next_atom_beyond_those_A": 2.66, "Voronoi_volume_A3": 11.3, "Bader_charge_e": -1.22}, "top_over_its_two_ends_eV": {"r²SCAN": [0.98, 0.53]}, "top_over_the_lowest_form_eV": {"r²SCAN": 0.98}}, {"hop": 2, "between_forms": ["A", "B"], "atoms_that_move_A": [["O", 1.88]], "O_at_the_top": {"height_A": 0.74, "neighbours_A": {"Mo": [2.0, 2.02, 2.1, 2.15]}, "next_atom_beyond_those_A": 2.66, "Voronoi_volume_A3": 11.3, "Bader_charge_e": -1.22}, "top_over_its_two_ends_eV": {"r²SCAN": [0.98, 0.56]}, "top_over_the_lowest_form_eV": {"r²SCAN": 0.98}}, {"hop": 3, "between_forms": ["B", "D"], "atoms_that_move_A": [["O", 2.49]], "O_at_the_top": {"height_A": 0.52, "neighbours_A": {"Mo": [1.99, 2.03, 2.03, 2.16, 2.57]}, "next_atom_beyond_those_A": 3.13, "Voronoi_volume_A3": 12.1, "Bader_charge_e": -1.23}, "top_over_its_two_ends_eV": {"r²SCAN": [0.62, 0.38]}, "top_over_the_lowest_form_eV": {"r²SCAN": 1.04}}, {"hop": 4, "between_forms": ["E", "C"], "atoms_that_move_A": [["O", 2.48]], "O_at_the_top": {"height_A": 0.54, "neighbours_A": {"Mo": [1.99, 2.03, 2.03, 2.14, 2.59]}, "next_atom_beyond_those_A": 3.15, "Voronoi_volume_A3": 12.1, "Bader_charge_e": -1.23}, "top_over_its_two_ends_eV": {"r²SCAN": [0.39, 0.62]}, "top_over_the_lowest_form_eV": {"r²SCAN": 1.06}}], "lowest_route_along_[310]": {"hops_in_a_repeat": 11, "repeat_A": {"[310]": 4.98, "[-130]": 4.98}, "highest_hop": 4, "migration_barrier_eV": {"r²SCAN": 1.06, "PBEsol": 1.02, "RPBE": 0.88}}, "lowest_route_along_[-130]": {"hops_in_a_repeat": 11, "repeat_A": {"[310]": 4.98, "[-130]": 4.98}, "highest_hop": 4, "migration_barrier_eV": {"r²SCAN": 1.06, "PBEsol": 1.02, "RPBE": 0.88}}}], "result": {"in the perfect crystal": {"carried_in_r²SCAN_by": "O as an interstitial", "activation_energy_eV": {"r²SCAN": 0.02, "PBEsol": 0.07, "RPBE": 0.1}}, "along [310]": {"carried_in_r²SCAN_by": "O as an interstitial", "activation_energy_eV": {"r²SCAN": 1.06, "PBEsol": 1.02, "RPBE": 0.88}}, "along [-130]": {"carried_in_r²SCAN_by": "O as an interstitial", "activation_energy_eV": {"r²SCAN": 1.06, "PBEsol": 1.02, "RPBE": 0.88}}, "segregation_energy_eV_negative_if_bound": {"r²SCAN": -2.7, "PBEsol": -2.58, "RPBE": -2.39}, "easiest_top_over_the_lowest_state_in_the_perfect_crystal_eV": {"r²SCAN": -1.64, "PBEsol": -1.56, "RPBE": -1.51}, "easiest_direction_less_the_perfect_crystal_eV": {"r²SCAN": 1.03, "PBEsol": 0.95, "RPBE": 0.78}, "agreement": "The methods agree on the sign. In r²SCAN, PBEsol and RPBE the activation energy is higher along the boundary. They span 0.25 eV, or 24% of the largest.", "with_the_segregation_energy_counted": {"about": "That difference plus the segregation energy is the change in the activation energy of the flux of O, while it's dilute and in equilibrium with the perfect crystal. A strongly bound one soon fills its sites, and then gains less.", "easiest_direction_less_the_perfect_crystal_eV": {"r²SCAN": -1.67, "PBEsol": -1.63, "RPBE": -1.61}, "agreement": "The methods agree on the sign. In r²SCAN, PBEsol and RPBE that flux has a lower activation energy along the boundary. They span 0.06 eV, or 4% of the largest."}, "log10_rates": {"about": "The common logarithm of (kT/h) exp(−E/kT), per second, with that activation energy as E. The prefactor is assumed, and entropies and correlation are left out, so it may be off by a few powers of ten.", "at_100_C": {"easiest direction": {"r²SCAN": -1.4, "PBEsol": -0.9, "RPBE": 1.0, "spread": 2.4}, "perfect crystal": {"r²SCAN": 12.6, "PBEsol": 11.9, "RPBE": 11.5, "spread": 1.1}}, "at_400_C": {"easiest direction": {"r²SCAN": 5.2, "PBEsol": 5.5, "RPBE": 6.6, "spread": 1.4}, "perfect crystal": {"r²SCAN": 13.0, "PBEsol": 12.6, "RPBE": 12.4, "spread": 0.6}}}}, "structures": {"of": "O as an interstitial, at the boundary, relaxed in r²SCAN", "cell_A": [[9.9636, 0.0, 0.0], [0.0, 9.9636, 0.0], [-1.9842, 1.9842, 26.1971]], "boundary_at_z_A": 13.1, "symbols": "Mo Mo Mo Mo Mo Mo Mo Mo Mo Mo Mo Mo Mo Mo Mo Mo Mo Mo Mo Mo Mo Mo Mo Mo Mo Mo Mo Mo Mo Mo Mo Mo Mo Mo Mo Mo Mo Mo Mo Mo Mo Mo Mo Mo Mo Mo Mo Mo Mo Mo Mo Mo Mo Mo Mo Mo Mo Mo Mo Mo Mo Mo Mo Mo Mo Mo Mo Mo Mo Mo Mo Mo Mo Mo Mo Mo Mo Mo Mo Mo Mo Mo Mo Mo Mo Mo Mo Mo Mo Mo Mo Mo Mo Mo Mo Mo Mo Mo Mo Mo Mo Mo Mo Mo Mo Mo Mo Mo Mo Mo Mo Mo Mo Mo Mo Mo Mo Mo Mo Mo Mo Mo Mo Mo Mo Mo Mo Mo Mo Mo Mo Mo Mo Mo Mo Mo Mo Mo Mo Mo Mo Mo Mo Mo Mo Mo Mo Mo Mo Mo Mo Mo Mo Mo Mo Mo Mo Mo Mo Mo Mo Mo Mo Mo O", "lowest_form_A": [[8.54, 0.08, 0.0], [5.4, 1.92, 0.0], [1.43, -0.25, 0.39], [2.55, 2.24, 0.39], [3.64, 0.35, 1.73], [5.33, -3.34, 1.73], [6.58, -0.43, 1.92], [7.37, 2.43, 1.92], [4.48, 3.49, 1.95], [4.99, 2.98, 24.25], [3.92, 5.87, 24.27], [6.05, 0.1, 24.27], [3.14, -1.15, 24.47], [1.84, 2.14, 24.47], [3.74, 1.05, 25.81], [1.25, -0.07, 25.81], [13.52, 5.06, 0.0], [10.38, 6.9, 0.0], [6.41, 4.73, 0.39], [7.53, 7.23, 0.39], [8.62, 5.33, 1.73], [10.31, 1.65, 1.73], [11.56, 4.55, 1.92], [12.35, 7.41, 1.92], [9.46, 8.47, 1.95], [9.97, 7.96, 24.25], [8.91, 10.85, 24.27], [11.03, 5.08, 24.27], [8.13, 3.83, 24.47], [6.83, 7.12, 24.47], [8.72, 6.03, 25.81], [6.23, 4.91, 25.81], [1.5, -0.46, 3.39], [2.48, 2.45, 3.4], [4.48, -1.5, 3.4], [5.46, 1.5, 3.41], [8.49, 0.5, 3.42], [5.48, -3.48, 4.94], [3.49, 0.49, 4.94], [7.47, 2.49, 4.98], [6.48, -0.5, 4.99], [4.49, 3.48, 5.0], [1.49, -0.49, 6.53], [4.49, -1.5, 6.53], [2.49, 2.49, 6.55], [5.48, 1.5, 6.55], [8.47, 0.49, 6.55], [0.5, 1.5, 8.08], [3.48, 0.5, 8.09], [2.5, -2.49, 8.1], [6.48, -0.49, 8.14], [4.49, 3.47, 8.15], [1.46, -0.49, 9.64], [4.52, -1.5, 9.64], [5.47, 1.48, 9.67], [2.5, 2.52, 9.7], [8.45, 0.46, 9.7], [0.5, 1.51, 11.14], [2.6, -2.43, 11.13], [3.37, 0.43, 11.13], [4.67, 3.3, 11.38], [6.3, -0.36, 11.36], [2.43, 2.77, 12.69], [3.54, 5.2, 12.7], [1.2, 0.13, 13.26], [4.78, -2.13, 13.25], [6.7, 2.05, 13.5], [4.26, 0.94, 13.48], [6.14, -0.18, 14.83], [4.82, 3.14, 14.81], [1.93, 1.91, 15.04], [-0.96, 1.1, 15.05], [2.99, -1.0, 15.04], [6.93, 1.98, 16.5], [4.02, 0.99, 16.49], [2.99, 3.98, 16.53], [4.98, -1.98, 16.53], [1.0, -0.01, 16.54], [4.97, 2.99, 18.05], [5.99, -0.01, 18.06], [-0.99, 1.0, 18.1], [2.0, 1.98, 18.1], [2.99, -1.0, 18.1], [6.97, 1.99, 19.65], [2.99, 3.98, 19.66], [3.99, 0.99, 19.65], [4.98, -2.0, 19.66], [1.0, -0.01, 19.67], [4.98, 2.98, 21.2], [5.98, 0.0, 21.21], [3.99, 5.97, 21.21], [1.99, 1.99, 21.26], [3.0, -1.0, 21.26], [6.98, 2.01, 22.78], [3.0, 3.96, 22.79], [0.0, 2.98, 22.79], [3.95, 0.98, 22.8], [1.04, -0.0, 22.8], [6.48, 4.52, 3.39], [7.47, 7.43, 3.4], [9.46, 3.49, 3.41], [10.44, 6.48, 3.41], [13.47, 5.48, 3.42], [10.46, 1.51, 4.94], [8.47, 5.47, 4.94], [12.45, 7.47, 4.98], [11.46, 4.48, 4.99], [9.47, 8.47, 5.0], [6.47, 4.48, 6.54], [9.47, 3.49, 6.54], [7.47, 7.47, 6.54], [10.46, 6.48, 6.54], [13.45, 5.47, 6.55], [5.48, 6.47, 8.08], [8.46, 5.48, 8.1], [7.48, 2.49, 8.11], [11.46, 4.5, 8.15], [9.46, 8.46, 8.14], [6.46, 4.48, 9.67], [9.48, 3.49, 9.67], [10.47, 6.48, 9.67], [7.49, 7.51, 9.7], [13.44, 5.44, 9.7], [5.48, 6.45, 11.14], [7.57, 2.56, 11.17], [8.37, 5.41, 11.17], [9.64, 8.32, 11.36], [11.27, 4.67, 11.39], [7.45, 7.71, 12.69], [8.5, 10.22, 12.69], [6.42, 4.91, 13.1], [9.52, 3.05, 13.09], [11.69, 7.04, 13.48], [9.24, 5.92, 13.5], [11.13, 4.83, 14.81], [9.81, 8.14, 14.84], [6.94, 6.87, 15.04], [4.05, 6.05, 15.04], [7.97, 3.98, 15.05], [11.92, 6.98, 16.48], [9.01, 5.98, 16.51], [7.97, 8.96, 16.54], [9.95, 3.01, 16.53], [6.0, 4.96, 16.53], [9.96, 7.97, 18.05], [10.97, 4.98, 18.05], [3.99, 5.98, 18.09], [6.98, 6.96, 18.11], [7.97, 3.98, 18.11], [11.96, 6.97, 19.64], [7.97, 8.96, 19.66], [8.97, 5.97, 19.66], [9.97, 2.99, 19.66], [5.98, 4.97, 19.66], [9.97, 7.97, 21.2], [10.96, 4.98, 21.21], [8.97, 10.95, 21.22], [6.97, 6.97, 21.26], [7.98, 3.98, 21.26], [11.96, 6.99, 22.78], [7.98, 8.94, 22.79], [4.99, 7.96, 22.79], [8.93, 5.97, 22.8], [6.02, 4.98, 22.8], [2.98, -1.01, 12.8]], "top_of_the_easiest_route_A": [[8.54, 0.08, 0.0], [5.4, 1.92, 0.0], [1.43, -0.25, 0.39], [2.55, 2.24, 0.39], [3.64, 0.35, 1.73], [5.33, -3.34, 1.73], [6.58, -0.43, 1.92], [7.37, 2.43, 1.92], [4.48, 3.49, 1.95], [4.99, 2.98, 24.25], [3.92, 5.87, 24.27], [6.05, 0.1, 24.27], [3.14, -1.15, 24.47], [1.84, 2.14, 24.47], [3.74, 1.05, 25.81], [1.25, -0.07, 25.81], [13.52, 5.06, 0.0], [10.38, 6.9, 0.0], [6.41, 4.73, 0.39], [7.53, 7.23, 0.39], [8.62, 5.33, 1.73], [10.31, 1.65, 1.73], [11.56, 4.55, 1.92], [12.35, 7.41, 1.92], [9.46, 8.47, 1.95], [9.97, 7.96, 24.25], [8.91, 10.85, 24.27], [11.03, 5.08, 24.27], [8.13, 3.83, 24.47], [6.83, 7.12, 24.47], [8.72, 6.03, 25.81], [6.23, 4.91, 25.81], [1.5, -0.46, 3.39], [2.49, 2.45, 3.4], [4.49, -1.5, 3.4], [5.46, 1.5, 3.41], [8.5, 0.49, 3.41], [5.49, -3.49, 4.93], [3.5, 0.48, 4.94], [7.48, 2.48, 4.98], [6.49, -0.51, 4.97], [4.49, 3.48, 4.99], [1.51, -0.5, 6.54], [4.5, -1.51, 6.52], [2.5, 2.48, 6.54], [5.49, 1.48, 6.54], [8.49, 0.49, 6.54], [0.52, 1.48, 8.09], [3.5, 0.48, 8.09], [2.51, -2.51, 8.09], [6.5, -0.51, 8.1], [4.5, 3.46, 8.14], [1.52, -0.5, 9.69], [4.53, -1.54, 9.6], [5.52, 1.49, 9.65], [2.52, 2.5, 9.7], [8.5, 0.45, 9.66], [0.51, 1.49, 11.14], [2.63, -2.45, 11.14], [3.47, 0.44, 11.14], [4.67, 3.33, 11.37], [6.41, -0.47, 11.22], [2.39, 2.78, 12.67], [3.54, 5.22, 12.71], [1.26, 0.05, 13.21], [4.8, -2.19, 13.22], [6.72, 2.11, 13.53], [4.02, 1.1, 13.7], [6.08, -0.11, 14.87], [4.81, 3.2, 14.86], [1.87, 1.96, 15.08], [-0.97, 1.1, 15.04], [2.94, -1.0, 15.05], [6.91, 2.0, 16.51], [3.99, 1.01, 16.56], [2.97, 4.0, 16.56], [4.96, -1.96, 16.53], [0.97, -0.01, 16.54], [4.96, 3.0, 18.06], [5.97, 0.0, 18.06], [-1.02, 1.0, 18.1], [1.97, 2.0, 18.13], [2.97, -0.99, 18.11], [6.96, 2.0, 19.65], [2.98, 3.99, 19.67], [3.97, 1.0, 19.67], [4.97, -1.98, 19.66], [0.99, 0.0, 19.67], [4.97, 2.99, 21.2], [5.97, 0.01, 21.21], [3.98, 5.98, 21.22], [1.98, 2.0, 21.26], [2.99, -1.0, 21.26], [6.97, 2.01, 22.78], [2.99, 3.96, 22.79], [-0.0, 2.99, 22.8], [3.95, 0.99, 22.81], [1.03, 0.0, 22.81], [6.49, 4.52, 3.39], [7.47, 7.43, 3.39], [9.47, 3.48, 3.41], [10.44, 6.48, 3.41], [13.48, 5.47, 3.41], [10.47, 1.5, 4.94], [8.48, 5.46, 4.93], [12.46, 7.46, 4.98], [11.47, 4.47, 4.99], [9.48, 8.46, 4.99], [6.49, 4.47, 6.52], [9.48, 3.48, 6.54], [7.49, 7.46, 6.53], [10.48, 6.47, 6.54], [13.47, 5.46, 6.54], [5.5, 6.45, 8.07], [8.48, 5.46, 8.09], [7.5, 2.48, 8.09], [11.47, 4.48, 8.15], [9.49, 8.45, 8.13], [6.48, 4.46, 9.66], [9.5, 3.47, 9.68], [10.49, 6.48, 9.66], [7.51, 7.49, 9.66], [13.46, 5.41, 9.69], [5.5, 6.42, 11.12], [7.57, 2.52, 11.17], [8.39, 5.39, 11.16], [9.67, 8.32, 11.37], [11.28, 4.66, 11.37], [7.54, 7.66, 12.69], [8.49, 10.21, 12.7], [6.42, 4.91, 13.07], [9.53, 3.04, 13.1], [11.75, 7.08, 13.47], [9.25, 5.88, 13.5], [11.12, 4.84, 14.84], [9.82, 8.11, 14.82], [6.91, 6.88, 15.01], [4.01, 6.05, 15.07], [7.96, 3.99, 15.06], [11.9, 6.99, 16.51], [8.99, 6.0, 16.5], [7.95, 8.98, 16.5], [9.93, 3.02, 16.54], [5.98, 4.99, 16.55], [9.93, 7.98, 18.05], [10.95, 5.0, 18.07], [3.97, 6.0, 18.11], [6.96, 6.98, 18.1], [7.96, 3.99, 18.11], [11.94, 6.99, 19.65], [7.96, 8.97, 19.65], [8.96, 5.99, 19.66], [9.95, 3.0, 19.67], [5.97, 4.99, 19.67], [9.95, 7.97, 21.2], [10.95, 4.99, 21.21], [8.96, 10.96, 21.22], [6.96, 6.98, 21.25], [7.97, 3.98, 21.26], [11.95, 6.99, 22.79], [7.97, 8.94, 22.79], [4.98, 7.97, 22.8], [8.93, 5.97, 22.8], [6.02, 4.99, 22.81], [4.9, -0.27, 12.56]]}, "notes_on_the_results": {"doubts": ["For O as an interstitial, in the perfect crystal: its path is nearly flat, and in r²SCAN, PBEsol and RPBE the point that the search took for its top lies under its lowest form, so the energies count from that point, and the barrier is the size of their difference."]}, "run_times": ["search for forms and paths on the learned potential PET-OMAD, 15 runs (164 to 165 atoms): 1 to 293 s each on 8 vCPUs (AMD EPYC, AMD EPYC 9755, Intel Xeon).", "search for forms and paths on the learned potential PET-OMAD, 2 runs (164 to 165 atoms): 15 to 610 s each on 16 vCPUs (AMD EPYC 9755, Intel Xeon).", "r²SCAN relaxations of forms, paths and saddles in the DFT code, 31 runs (164 to 165 atoms): 158 to 16,457 s each on 16 vCPUs (AMD EPYC, Intel Xeon).", "force constants on the learned potential PET-OMAD, from which DFT's optimiser starts (164 atoms): 45 s on 8 vCPUs (AMD EPYC 9755).", "r²SCAN relaxations of forms, paths and saddles in the DFT code (164 atoms): 20 s on one H100.", "r²SCAN single point, with a search for lower electronic states, in the DFT code, 15 runs (128 to 165 atoms): 33 to 74 s each on one H100.", "PBEsol stresses of the perfect crystal, for its lattice, in the DFT code (1 atoms): 5 s on 16 vCPUs (AMD EPYC).", "PBEsol single point, with a search for lower electronic states, in the DFT code, 8 runs (129 to 165 atoms): 31 to 49 s each on one H100.", "RPBE stresses of the perfect crystal, for its lattice, in the DFT code (1 atoms): 4 s on 16 vCPUs (AMD EPYC).", "RPBE single point, with a search for lower electronic states, in the DFT code, 7 runs (129 to 165 atoms): 20 to 41 s each on one H100.", "r²SCAN single point, with a search for lower electronic states, in the DFT code, 2 runs (128 to 164 atoms): 411 to 3,000 s each on 16 vCPUs (Intel Xeon).", "PBEsol single point, with a search for lower electronic states, in the DFT code, 3 runs (128 to 164 atoms): 219 to 1,659 s each on 16 vCPUs (AMD EPYC, Intel Xeon).", "RPBE single point, with a search for lower electronic states, in the DFT code, 4 runs (128 to 164 atoms): 174 to 883 s each on 16 vCPUs (AMD EPYC, Intel Xeon).", "search for forms and paths on the learned potential PET-MAD, 5 runs (128 to 129 atoms): 4 to 406 s each on 8 vCPUs (AMD EPYC).", "r²SCAN relaxations of forms, paths and saddles in the DFT code, 4 runs (128 to 129 atoms): 801 to 2,592 s each on 8 vCPUs (AMD EPYC 9755, Intel Xeon)."]}